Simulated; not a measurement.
{"formula": "Sr6Ir(CN2)2N3", "space_group": "P2_12_12", "property": "altermagnetism and spin splitting", "method": {"name": "r²SCAN", "program": "dft", "known_error": "Its classing of a given order agreed with a second analysis for all 137 antiferromagnets in our tests, so it is as sure as the calculated order and structure."}, "notes": ["The values leave out spin–orbit coupling.", "The remaining notes are on the crystal's structure and ground state.", "With spin–orbit coupling a gap in r²SCAN is usually too narrow, so it needn't be nearer the real one than the gap without.", "The magnetic orders were compared without spin–orbit coupling, which is strong on Ir, and can change which is lowest.", "r²SCAN can choose the wrong magnetic order, or give one to a crystal that really has none."], "caution": "The crystal's structure or ground state is in some doubt; see the notes after the results.", "values": {"is_altermagnet": false, "largest_spin_moment_within_a_sphere_μB": 0.68, "best_other_order_less_best_altermagnet_meV_per_magnetic_atom": -29}, "structure": {"cell": {"a": 9.947, "b": 14.644, "c": 3.866}, "sites": [["Sr", "4c", 0.0698, 0.3898, 0.4423], ["Sr", "4c", 0.0938, 0.836, 0.9918], ["Sr", "4c", 0.2444, 0.5591, 0.9437], ["Ir", "2a", 0, 0, 0.5196], ["C", "4c", 0.2287, 0.2212, 0.6825], ["N", "2b", 0, 0.5, 0.9366], ["N", "4c", 0.1348, 0.2483, 0.8619], ["N", "4c", 0.1691, 0.6948, 0.4689], ["N", "4c", 0.1772, 0.9444, 0.5266]], "relaxed_in": "r²SCAN", "starting_structure": "a guess, made by putting other elements into another crystal's structure, and relaxing or resizing it with learned potentials"}, "ground_state": {"method": "r²SCAN", "program": "dft", "energy_above_hull_meV_per_atom": 0, "magnetic_order": "antiferromagnetic"}, "notes_on_the_results": {"notes": ["In the calculated order, spins are opposed in all of the Ir–Ir pairs at 3.87 Å. The real crystal's pattern can be another.", "It isn't an altermagnet, since a translation takes one spin's atoms to the other's, which makes the two spins' bands the same at every k-point. Of the orders that were searched, the best altermagnet lies 29 meV per Ir higher. That compares the best order of each sort on the structure and k-points of the search's rougher runs, and so leaves out what each gains by relaxing.", "The remaining notes are on the crystal's structure and ground state.", "The ground state's band edges weren't searched for again with spin–orbit coupling, so its gap with that may be too wide.", "Without a U, the gap in r²SCAN of a compound with moments on an open d shell can be several times too narrow."]}}